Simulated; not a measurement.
{"reaction": "VCl4 + CH3OH → V(CH3O)Cl3 + HCl", "what": "Protolysis in the gas: the CH3O of CH3OH takes the place of Cl on V, and that leaves with its H.", "about": "One reaction of two uncharged molecules in the gas. The first is a precursor for atomic layer or chemical vapour deposition, a fragment of one or the product of its earlier exchanges, and the other a co-reactant, etchant, by-product or radical that it may meet. Such reactions run where doses overlap, and are only analogues of those on a surface. The reaction was listed by rule, so the same pair may react faster in another way, and its molecules may never have been made. Each is taken as a monomer, though some, such as BH3 and many of Al's, dimerise. Formulas show which atoms are joined, and no multiple bonds.", "method": {"program": "PySCF 2.15.1, in Gaussian basis sets with density fitting. Elements beyond Kr have scalar-relativistic core potentials, and lighter ones no relativity.", "search": "The learned potential OrbMol-v2 searched each molecule's shapes, conformers and spins. It sought the path from random guesses with the bonds half made, and by drawing the free molecules together, and followed each saddle down on both sides. Isomers of one complex are taken to interconvert freely.", "structures": "The lowest few forms of each molecule and the lowest path's saddles were relaxed in ωB97X-D3(BJ), in def2-TZVP with def2-SVP on C and H. So were that path's intermediates, and the reactants' complex and the deepest one where the potential binds them by over 34 kJ/mol, in one whole spin. That functional also gave the harmonic vibrations (by finite differences), the dipoles, the Mayer bond orders and the Hirshfeld charges, whose free atoms are spherical, spin-restricted Hartree–Fock ones.", "energies": "Single points on those structures in def2-TZVPD, with no counterpoise correction. ωB97M-V is the main method, and each molecule has the spin that is lowest in it. Open shells are unrestricted, and so is a singlet saddle, pair's complex or molecule with a partly filled d shell, where ωB97X-D3(BJ) finds that lower. Those states were tested for stability only in that functional, from which the others start. The d⁰ molecules of Cr, Ru and Os were tested too, unless a doubt says otherwise, but are taken as open shells only where all four functionals prefer that by 8 kJ/mol or more, since exact exchange favours it. Other singlet molecules are restricted and untested. r²SCAN has no exact exchange, and usually puts barriers too low. Spin–orbit coupling is left out, but for the levels of free O, OH and halogen atoms, which are from separate first-order PBE0 runs in our DFT code.", "CCSD(T)": "On restricted Hartree–Fock orbitals with a frozen core, in def2-TZVPP, plus MP2's change on going to def2-QZVPP. It isn't extrapolated to a complete basis. Transition metals' outer s and p shells, and the d shells of Ga to Br and In to I, are correlated in these valence bases with no counterpoise correction, which overbinds their saddles and complexes (by up to 26 kJ/mol, or 39%, in a few tests in MP2).", "thermal_terms": "Ideal gases at 1 bar, of rigid rotors with unscaled harmonic vibrations, each in one conformer. The entropy of modes under about 100 cm⁻¹ is damped by Grimme's formula. All the methods share these terms.", "rates": "Transition-state theory from the free reactants over each saddle, with Eckart's tunnelling. That is in series with their meeting, as hard spheres 5 Å across, and with the products' parting, by detailed balance with such a meeting (or for a single product, with its falling apart at kT/h). They're forward rates, in the limit of high pressure, with any complex in a steady state. An error of 10 kJ/mol changes one eightfold at 300 °C. The shared entropies' error can be tenfold too, and isn't in the spread."}, "known_errors": ["Against measurements on small molecules, ωB97M-V missed three of our five marks. Its reaction enthalpies are off by 7 kJ/mol on average (8%) in 27 cases with no transition metal, which passed, and by 20 (24%) in 14 with one, which missed. Its 16 rates of abstraction are off threefold on average, which passed. Its 12 other rates are off twentyfold, and their changes between like cases by 106%, which missed. The worst are its only two of transition metals: Ti(NMe2)4 with NH3 is ten million times too slow, for no known reason, and Fe(CO)4 with H2, which changes spin, 20,000 times too fast. Its 20 activation energies are off by 7 kJ/mol (42%), which missed. In that order CCSD(T), which lacks that Ti case, is off by 6%, 16%, elevenfold, eightfold and 21%. Four more cases have no calculated rate. Nearly all the rates are of silanes and germanes, and none is of Mo, W, Ru, Rh or Ir, nor of an exchange between centres, a silylation, an addition to an oxo or a transfer of O.", "In 47 random cases with a rate, most of them small, a separate search from other random starts gave one over ten times higher in 1 (2%), by 300,000 times, and over ten times lower in 2.", "DFT refines only the potential's lowest saddle for a stage, unless that fails. "], "molecules": {"VCl4": {"spin": "doublet", "reacting_bonds": ["V–Cl 2.12 Å, order 1.20"], "charges_e": ["V +0.34"], "dipole_D": 0.0, "symmetry_number": 12}, "CH3OH": {"spin": "singlet", "reacting_bonds": ["H–O 0.96 Å, order 0.98"], "dipole_D": 1.78, "symmetry_number": 1}, "V(CH3O)Cl3": {"spin": "doublet", "reacting_bonds": ["V–O 1.70 Å, order 1.22"], "charges_e": ["V +0.41"], "dipole_D": 3.19, "symmetry_number": 1}, "HCl": {"spin": "singlet", "reacting_bonds": ["H–Cl 1.28 Å, order 0.99"], "dipole_D": 1.26, "symmetry_number": 1}}, "reaction_enthalpy_at_298_K_kJ_mol": {"ωB97M-V": -25.9, "PW6B95-D3(BJ)": -18.2, "PBE0-D3(BJ)": -18.5, "r²SCAN-D4": -21.4, "CCSD(T)": -24.5, "range": "7.7 kJ/mol, 35% of their mean size", "signs": "agree"}, "of_which_zero_point_kJ_mol": -10.3, "reaction_entropy_at_298_K_J_mol_K": 2.0, "ωB97M-V_reaction_free_energy_at_1_bar_kJ_mol": {"100 °C": -26.3, "200 °C": -26.2, "300 °C": -26.1, "400 °C": -26.2}, "paths": [{"whole_spin": "doublet", "tries": 192, "path": "The lowest found. A lower one may exist.", "stages": [{"saddle_between": "the reactants' complex and the products' complex, by descents in DFT", "imaginary_mode_cm-1": "912i", "enthalpy_over_the_free_reactants_at_298_K_kJ_mol": {"ωB97M-V": 15.7, "PW6B95-D3(BJ)": 17.2, "PBE0-D3(BJ)": 10.0, "r²SCAN-D4": 2.8, "CCSD(T)": 17.9, "range": "15.1 kJ/mol, 119% of their mean size", "signs": "agree"}, "of_which_zero_point_kJ_mol": -9.6, "entropy_at_298_K_J_mol_K": -143.0, "parting": ["V–Cl 2.62 Å, order 0.52", "H–O 1.26 Å, order 0.34"], "forming": ["V–O 1.84 Å, order 0.78", "H–Cl 1.50 Å, order 0.58"], "charge_on_the_first_reactants_atoms_e": -0.14, "spin_on_them": 0.99, "structure_Å": "V 0.00 0.00 0.00; Cl -0.05 -0.81 -1.96; Cl -2.56 -0.53 0.23; Cl 0.37 -1.25 1.69; Cl 1.92 0.99 -0.08; C -0.62 2.77 1.02; H -0.27 2.61 2.05; H 0.18 3.24 0.43; H -1.52 3.40 1.01; O -0.96 1.52 0.42; H -2.02 0.85 0.47"}], "lowest_complexes_found": [{"what": "the reactants' complex", "enthalpy_over_the_free_reactants_at_298_K_kJ_mol": {"ωB97M-V": -47.7, "PW6B95-D3(BJ)": -45.5, "PBE0-D3(BJ)": -43.8, "r²SCAN-D4": -46.0, "range": "3.9 kJ/mol, 9% of their mean size", "signs": "agree"}, "entropy_at_298_K_J_mol_K": -144.0, "parting": ["V–Cl 2.17 Å, order 1.08", "H–O 0.97 Å, order 0.94"], "forming": ["V–O 2.17 Å, order 0.34", "H–Cl 2.57 Å, order 0.03"], "charge_on_the_first_reactants_atoms_e": -0.21, "spin_on_them": 0.99}]}], "rates": {"°C": [100, 200, 300, 400], "log10_rate_constant_cm3_per_molecule_and_s": {"ωB97M-V": [-15.9, -15.4, -15.0, -14.7], "PW6B95-D3(BJ)": [-16.1, -15.6, -15.1, -14.8], "PBE0-D3(BJ)": [-15.1, -14.8, -14.5, -14.3], "r²SCAN-D4": [-14.2, -14.0, -13.8, -13.7], "CCSD(T)": [-16.2, -15.6, -15.2, -14.9], "range": [2.0, 1.6, 1.4, 1.2]}, "ωB97M-V_log10_chance_per_collision": [-6.5, -6.1, -5.7, -5.4], "ωB97M-V_limited_at_300_°C_by": "a saddle", "ωB97M-V_tunnelling_factor_at_the_highest_saddle": [1.7, 1.4, 1.3, 1.2]}, "run_times": ["search over shapes, conformers and spins, with the learned potential OrbMol-v2, 4 runs (2 to 9 atoms): 10 to 18 s each on 4 vCPUs (AMD EPYC, Intel Xeon).", "ωB97X-D3(BJ) relaxations and vibrations, and single points in four functionals, in PySCF (5 atoms): 1,473 s on 16 vCPUs (AMD EPYC).", "ωB97X-D3(BJ) relaxations and vibrations, and single points in four functionals, in PySCF, 2 runs (2 to 6 atoms): 8 to 31 s each on 4 vCPUs (AMD EPYC).", "ωB97X-D3(BJ) relaxations and vibrations, and single points in four functionals, in PySCF (9 atoms): 818 s on 8 vCPUs (Intel Xeon).", "search for a reaction's path, with the learned potential OrbMol-v2, 2 runs (11 atoms): 198 to 416 s each on 16 vCPUs (AMD EPYC).", "ωB97X-D3(BJ) saddle search and vibrations, and single points in four functionals, in PySCF (11 atoms): 5,265 s on 8 vCPUs (Intel Xeon).", "ωB97X-D3(BJ) relaxation of a complex, its vibrations, and single points in four functionals, in PySCF (11 atoms): 2,730 s on 8 vCPUs (Intel Xeon).", "CCSD(T) in a triple-zeta basis, and MP2 in that and a quadruple-zeta one, in PySCF (11 atoms): 9,810 s on 32 vCPUs (AMD EPYC).", "CCSD(T) in a triple-zeta basis, and MP2 in that and a quadruple-zeta one, in PySCF, 2 runs (5 to 9 atoms): 1,259 to 6,540 s each on 16 vCPUs (Intel Xeon).", "CCSD(T) in a triple-zeta basis, and MP2 in that and a quadruple-zeta one, in PySCF, 2 runs (2 to 6 atoms): 4 to 21 s each on 4 vCPUs (AMD EPYC)."]}